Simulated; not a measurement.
{"series": "Thermal ALD on Rh(211) from Rh(C2H4)2Cp", "what_changes": "the co-reactant", "about": "These values are gathered from the members' own records, and the series may have further members that aren't given here. A pair of members is compared in the methods that have both. The methods disagree on it if two put it in opposite orders, each by more than any stated margin, and it's otherwise too close to tell if one is within that margin. Signs are counted likewise. A percentage is null where the mean size is within the margin. Agreement between methods doesn't show that they're right.", "quantities": [{"quantity": "the lowest temperature at which the film grows, limited or not, in K", "methods_and_checks": ["Our own mean-field simulations of thermal ALD on one face of the film, every 25 °C from 50 to 650 °C, with rate constants from plane-wave DFT: rev-vdW-DF2's structures and vibrations, and each functional's single points. Doses are 10 Pa of the precursor for 2 s and 100 Pa of each co-reactant for 10 s. optB88-vdW is close kin to rev-vdW-DF2, and RPBE has no dispersion, which can give a molecule a false barrier to landing. The model has only the film's own surface and buries free carbon only where a quantity says so, so it can miss the decomposition that ends a real window. It assumes that by-products never return, so that an uphill cycle can run, that a dose of Si or B limits itself, and that just one layer of a compound film can react in a cycle, and mixes freely. It also assumes that H and a co-reactant's own species don't crowd the precursor's, though in DFT's layers they do. Many windows rest on that, so a note gives rev-vdW-DF2's value with shared crowding where it differs. Each cycle has its own list of steps, whose choice can change a carbon-bearing precursor's growth hundreds of times, and decide whether there is any. A full layer can jam, since a step's products need their whole size in it, which can give a false lack of growth. Growth can be very sensitive to those sizes: making one residue 7% smaller cut one cycle's a hundredfold, and giving fragments that differ only in H their own sizes, in place of one, moved some onsets by over 200 K, in several functionals alike. Growth counts as the film's where it's near its composition, the precursor doesn't go on depositing with its residues, and no one foreign solid stays favoured, with over one atom a nm² of its foreign elements on the face, through all the doses (in unlimited growth, the precursor's) of the last cycle, or of most of the last ones where they swing. One usually is after some dose, so a real film may be impure. Growth doesn't count as self-limited where a longer dose of the precursor, or of a co-reactant with Al or Zn, was found to raise the deposit steeply, to several layers. All four functionals put every checked deposition from a halide, a carbonyl or RuO4 too far uphill, by about half of its enthalpy's mean size, so a lack of growth, or etching, may be false even where they agree. This model missed our pass mark against published processes (70% of each outcome right, and temperatures within 50 K, better than guessing their median and 75% in order). So did an earlier version, whose cases guided its changes. It ran at its own doses, on flat faces, and is fitted to no case, but wasn't built blind to any. Growth counted, self-limited or not, at any temperature that the paper tried, unless one foreign solid stayed favoured. The figures are rev-vdW-DF2's. Its new cases are too few for a pass. Of 6 processes that grew the metal, it grew it in 3, but all of those are just old cases with one more dose. In 6 that grew an oxide or a nitride, it grew no metal, but nothing else either. For 7 precursors, its temperatures of decomposition were a mean 219 K from the published ones (42% of the absolute temperature; +162 K with its sign), or 120 K (23%; +40 K) if their carbon can become graphite, against 85 K for guessing their median. Many of the published ones are only upper bounds, and one is disputed. On the old cases, which are no test of the changes, it grew the metal in 19 of the 24 that did (RPBE in 4, and rev-vdW-DF2 in 2 if every adsorbate crowds every other), and wrongly in 3 of the 11 that didn't. It was off by 78 K (16%; +58 K) in 18 lowest reported temperatures of growth, against 47 K for guessing, and by 267 K (50%; +255 K) in 8 of decomposition, or 126 K (24%; +37 K) with graphite, against 86 K. Temperatures outside 50 to 650 °C count as those ends, and without graphite 9 of the 15 precursors didn't decompose below 650 °C. Most of the processes that grew the metal burn the ligands of Ru, Rh or Ir, and none confirms the model's growth from a chloride, or of a silicide or an aluminide. The model also missed our pass mark on published processes for Co, Cu, Ni, Pt, W and four nitrides, with no silicide or aluminide among them. They were listed beforehand, but the model was then changed after runs on closely related cycles, and a few weren't calculated. In rev-vdW-DF2 it grew the metal in 13 of 15 that did (7 if every adsorbate crowds every other, and 4 in RPBE), though two of those were only a Cu precursor's own decomposition. The count stayed at 13 until more of nitrogen's steps were added, which made it 14, but that came after these results had been seen, so the gain is no test. It grew the metal in just 2 of 12 more that had been set aside as poorer tests. It grew a conducting nitride in 2 of 10 that did, and only from 450 °C. Of 28 that gave an oxide, another nitride or nothing, it wrongly grew the conductor in 11 (4 with that crowding), and nothing in 14. With O₂ or O₃ as the only co-reactant, all 12 processes of Co, Cu, Ni and W really gave oxides, but it gave the metal in 7. It was off by a mean 122 K (23% of the absolute temperature; +89 K with its sign) in 11 lowest reported temperatures of growth, most of all on the nitrides, against 79 K for guessing their median. In 11 temperatures of decomposition, many only bounds and none on Cu or Ni, it was off by 264 K (51%; +264 K), or 135 K (26%; +84 K) with graphite, against 66 K. Those figures count as 650 °C the 2 that didn't grow below that, and the 7 that didn't decompose (1 with graphite)."], "members": [{"member": "CH3OH", "note": "None up to 923 K in rev-vdW-DF2, r²SCAN+rVV10, optB88-vdW and RPBE. The cycles already deposit from 898 K in rev-vdW-DF2 (solid C), 923 K in r²SCAN+rVV10 (solid C) and 848 K in optB88-vdW (solid C), and only the favouring of that solid keeps this from counting. How much of it would form wasn't calculated. In the model all sites are alike, and each fragment and top has the best place that was found, so on this face every site can act as the step's edge, and the terraces have no paths of their own. As the precursor lands, a ligand already lets go of much of its hold on the metal, so its binding includes that, and its first barriers aren't those of the whole molecule. Whether a search finds such a form is partly chance, and can make similar precursors' binding differ by over 2 eV. The precursor's carbon has no sink in the model's main runs, so any that stays shuts the face, and limits the growth by assumption. A lack of deposition by the precursor alone, or a window's upper end, is therefore no sign that it's stable. In the other limit, if its carbon can also become graphite with no barrier, which may be too easy, the precursor alone first goes on depositing at 325 °C in rev-vdW-DF2. Only bare C atoms and chains become graphite, so any other fragments can jam the face, and delay that by over 100 K."}, {"member": "H2", "note": "Perhaps lower in RPBE. With shared crowding, none. The cycles already deposit from 523 K in rev-vdW-DF2 (solid C) and 523 K in optB88-vdW (solid C), and only the favouring of that solid keeps this from counting. How much of it would form wasn't calculated. At 350 °C rev-vdW-DF2 favours solid C after Rh(C2H4)2Cp, by 0.97 eV an atom. The model keeps such atoms on top, for another dose to remove, so a real film may be less pure, or that solid. In the model all sites are alike, and each fragment and top has the best place that was found, so on this face every site can act as the step's edge, and the terraces have no paths of their own. As the precursor lands, a ligand already lets go of much of its hold on the metal, so its binding includes that, and its first barriers aren't those of the whole molecule. Whether a search finds such a form is partly chance, and can make similar precursors' binding differ by over 2 eV. The precursor's carbon has no sink in the model's main runs, so any that stays shuts the face, and limits the growth by assumption. A lack of deposition by the precursor alone, or a window's upper end, is therefore no sign that it's stable. In the other limit, if its carbon can also become graphite with no barrier, which may be too easy, the precursor alone first goes on depositing at 325 °C in rev-vdW-DF2. Only bare C atoms and chains become graphite, so any other fragments can jam the face, and delay that by over 100 K. ", "rev-vdW-DF2": 573.0, "r²SCAN+rVV10": 548.0, "optB88-vdW": 573.0, "RPBE": 323.0}, {"member": "H2O", "note": "With shared crowding, 873 K. At 325 °C rev-vdW-DF2 favours solid C after Rh(C2H4)2Cp, by 0.85 eV an atom. The model keeps such atoms on top, for another dose to remove, so a real film may be less pure, or that solid. In the model all sites are alike, and each fragment and top has the best place that was found, so on this face every site can act as the step's edge, and the terraces have no paths of their own. As the precursor lands, a ligand already lets go of much of its hold on the metal, so its binding includes that, and its first barriers aren't those of the whole molecule. Whether a search finds such a form is partly chance, and can make similar precursors' binding differ by over 2 eV. The precursor's carbon has no sink in the model's main runs, so any that stays shuts the face, and limits the growth by assumption. A lack of deposition by the precursor alone, or a window's upper end, is therefore no sign that it's stable. In the other limit, if its carbon can also become graphite with no barrier, which may be too easy, the precursor alone first goes on depositing at 325 °C in rev-vdW-DF2. Only bare C atoms and chains become graphite, so any other fragments can jam the face, and delay that by over 100 K.", "rev-vdW-DF2": 498.0, "r²SCAN+rVV10": 523.0, "optB88-vdW": 498.0, "RPBE": 523.0}, {"member": "HCOOH", "note": "With shared crowding, 848 K. The cycles already deposit from 573 K in rev-vdW-DF2 (solid C), 598 K in r²SCAN+rVV10 (solid C) and 573 K in optB88-vdW (solid C), and only the favouring of that solid keeps this from counting. How much of it would form wasn't calculated. At 375 °C rev-vdW-DF2 favours solid C after Rh(C2H4)2Cp, by 0.99 eV an atom. The model keeps such atoms on top, for another dose to remove, so a real film may be less pure, or that solid. In the model all sites are alike, and each fragment and top has the best place that was found, so on this face every site can act as the step's edge, and the terraces have no paths of their own. As the precursor lands, a ligand already lets go of much of its hold on the metal, so its binding includes that, and its first barriers aren't those of the whole molecule. Whether a search finds such a form is partly chance, and can make similar precursors' binding differ by over 2 eV. The precursor's carbon has no sink in the model's main runs, so any that stays shuts the face, and limits the growth by assumption. A lack of deposition by the precursor alone, or a window's upper end, is therefore no sign that it's stable. In the other limit, if its carbon can also become graphite with no barrier, which may be too easy, the precursor alone first goes on depositing at 325 °C in rev-vdW-DF2. Only bare C atoms and chains become graphite, so any other fragments can jam the face, and delay that by over 100 K.", "rev-vdW-DF2": 623.0, "r²SCAN+rVV10": 648.0, "optB88-vdW": 648.0, "RPBE": 523.0}, {"member": "N2H4", "note": "With shared crowding, 673 K. The cycles already deposit from 523 K in rev-vdW-DF2 (solid C), 573 K in r²SCAN+rVV10 (solid C) and 523 K in optB88-vdW (solid C), and only the favouring of that solid keeps this from counting. How much of it would form wasn't calculated. At 375 °C rev-vdW-DF2 favours solid C after Rh(C2H4)2Cp, by 0.98 eV an atom. The model keeps such atoms on top, for another dose to remove, so a real film may be less pure, or that solid. In the model all sites are alike, and each fragment and top has the best place that was found, so on this face every site can act as the step's edge, and the terraces have no paths of their own. As the precursor lands, a ligand already lets go of much of its hold on the metal, so its binding includes that, and its first barriers aren't those of the whole molecule. Whether a search finds such a form is partly chance, and can make similar precursors' binding differ by over 2 eV. The precursor's carbon has no sink in the model's main runs, so any that stays shuts the face, and limits the growth by assumption. A lack of deposition by the precursor alone, or a window's upper end, is therefore no sign that it's stable. In the other limit, if its carbon can also become graphite with no barrier, which may be too easy, the precursor alone first goes on depositing at 325 °C in rev-vdW-DF2. Only bare C atoms and chains become graphite, so any other fragments can jam the face, and delay that by over 100 K.", "rev-vdW-DF2": 623.0, "r²SCAN+rVV10": 598.0, "optB88-vdW": 598.0, "RPBE": 523.0}, {"member": "NH3", "note": "With shared crowding, 923 K. The cycles already deposit from 598 K in rev-vdW-DF2 (solid C), 623 K in r²SCAN+rVV10 (solid C), 598 K in optB88-vdW (solid C) and 548 K in RPBE (solid C), and only the favouring of that solid keeps this from counting. How much of it would form wasn't calculated. At 375 °C rev-vdW-DF2 favours solid C after Rh(C2H4)2Cp, by 0.98 eV an atom. The model keeps such atoms on top, for another dose to remove, so a real film may be less pure, or that solid. In the model all sites are alike, and each fragment and top has the best place that was found, so on this face every site can act as the step's edge, and the terraces have no paths of their own. As the precursor lands, a ligand already lets go of much of its hold on the metal, so its binding includes that, and its first barriers aren't those of the whole molecule. Whether a search finds such a form is partly chance, and can make similar precursors' binding differ by over 2 eV. The precursor's carbon has no sink in the model's main runs, so any that stays shuts the face, and limits the growth by assumption. A lack of deposition by the precursor alone, or a window's upper end, is therefore no sign that it's stable. In the other limit, if its carbon can also become graphite with no barrier, which may be too easy, the precursor alone first goes on depositing at 325 °C in rev-vdW-DF2. Only bare C atoms and chains become graphite, so any other fragments can jam the face, and delay that by over 100 K. At 325 °C in optB88-vdW the cycles don't settle, but swing, and their mean is given. Such swings need the model's uniform layer, and may not be real.", "rev-vdW-DF2": 623.0, "r²SCAN+rVV10": 673.0, "optB88-vdW": 623.0, "RPBE": 573.0}, {"member": "O2", "note": "With shared crowding, 673 K. The cycles already deposit from 423 K in rev-vdW-DF2 (solid RhO2), 448 K in r²SCAN+rVV10 (solid Rh2O3) and 448 K in optB88-vdW (solid RhO2), and only the favouring of that solid keeps this from counting. How much of it would form wasn't calculated. At 300 °C rev-vdW-DF2 favours solid C after Rh(C2H4)2Cp, by 0.97 eV an atom; and RhO2 after O2, by 0.44 eV an atom. The model keeps such atoms on top, for another dose to remove, so a real film may be less pure, or that solid. In the model all sites are alike, and each fragment and top has the best place that was found, so on this face every site can act as the step's edge, and the terraces have no paths of their own. As the precursor lands, a ligand already lets go of much of its hold on the metal, so its binding includes that, and its first barriers aren't those of the whole molecule. Whether a search finds such a form is partly chance, and can make similar precursors' binding differ by over 2 eV. The precursor's carbon has no sink in the model's main runs, so any that stays shuts the face, and limits the growth by assumption. A lack of deposition by the precursor alone, or a window's upper end, is therefore no sign that it's stable. In the other limit, if its carbon can also become graphite with no barrier, which may be too easy, the precursor alone first goes on depositing at 325 °C in rev-vdW-DF2. Only bare C atoms and chains become graphite, so any other fragments can jam the face, and delay that by over 100 K. RhO2 leaves as fast as its vapour pressure in the model allows at 350 to 425 °C in RPBE. That rate is an upper bound, and the pressure can be several powers of ten off, so any etching, onset or end of growth there is unsure. At 200 °C in r²SCAN+rVV10; 175 °C in optB88-vdW the cycles don't settle, but swing, and their mean is given. Such swings need the model's uniform layer, and may not be real. Up to 400 °C the film is etched as RhO2 in only some functionals (400 °C in RPBE), so that may be their error. At 400 °C that gas's vapour pressure is about 1e-16 Pa in rev-vdW-DF2, 1e-21 Pa in r²SCAN+rVV10, 1e-17 Pa in optB88-vdW and 1e-4 Pa in RPBE. In rev-vdW-DF2 at 75 and 325 to 650 °C the cycles leave over 1.5 units of adsorbed oxide on each nm². It's crowded by its footprint, a rough rule on which the growth can depend strongly. Near or below the simulated amounts of O*, DFT's layers rebuild the face or react, so their saturation is unsure, and a real face may go on reacting.", "rev-vdW-DF2": 473.0, "r²SCAN+rVV10": 473.0, "optB88-vdW": 473.0, "RPBE": 448.0}, {"member": "O2 and then H2", "note": "With shared crowding, 473 K. At 275 °C rev-vdW-DF2 favours solid C after Rh(C2H4)2Cp, by 1.01 eV an atom; and RhO2 after O2, by 0.46 eV an atom. The model keeps such atoms on top, for another dose to remove, so a real film may be less pure, or that solid. In the model all sites are alike, and each fragment and top has the best place that was found, so on this face every site can act as the step's edge, and the terraces have no paths of their own. As the precursor lands, a ligand already lets go of much of its hold on the metal, so its binding includes that, and its first barriers aren't those of the whole molecule. Whether a search finds such a form is partly chance, and can make similar precursors' binding differ by over 2 eV. The precursor's carbon has no sink in the model's main runs, so any that stays shuts the face, and limits the growth by assumption. A lack of deposition by the precursor alone, or a window's upper end, is therefore no sign that it's stable. In the other limit, if its carbon can also become graphite with no barrier, which may be too easy, the precursor alone first goes on depositing at 325 °C in rev-vdW-DF2. Only bare C atoms and chains become graphite, so any other fragments can jam the face, and delay that by over 100 K. RhO2 leaves as fast as its vapour pressure in the model allows at 350 to 425 °C in RPBE. That rate is an upper bound, and the pressure can be several powers of ten off, so any etching, onset or end of growth there is unsure. At 50 and 225 °C in RPBE the cycles don't settle, but swing, and their mean is given. Such swings need the model's uniform layer, and may not be real. Up to 400 °C the film is etched as RhO2 in only some functionals (400 °C in RPBE), so that may be their error. At 400 °C that gas's vapour pressure is about 1e-16 Pa in rev-vdW-DF2, 1e-21 Pa in r²SCAN+rVV10, 1e-17 Pa in optB88-vdW and 1e-4 Pa in RPBE. Near or below the simulated amounts of O*, DFT's layers rebuild the face or react, so their saturation is unsure, and a real face may go on reacting.", "rev-vdW-DF2": 398.0, "r²SCAN+rVV10": 423.0, "optB88-vdW": 448.0, "RPBE": 398.0}, {"member": "O3", "note": "With shared crowding, 673 K. At 275 °C rev-vdW-DF2 favours solid C after Rh(C2H4)2Cp, by 0.98 eV an atom; and RhO2 after O3, by 1.03 eV an atom. The model keeps such atoms on top, for another dose to remove, so a real film may be less pure, or that solid. In the model all sites are alike, and each fragment and top has the best place that was found, so on this face every site can act as the step's edge, and the terraces have no paths of their own. As the precursor lands, a ligand already lets go of much of its hold on the metal, so its binding includes that, and its first barriers aren't those of the whole molecule. Whether a search finds such a form is partly chance, and can make similar precursors' binding differ by over 2 eV. The precursor's carbon has no sink in the model's main runs, so any that stays shuts the face, and limits the growth by assumption. A lack of deposition by the precursor alone, or a window's upper end, is therefore no sign that it's stable. In the other limit, if its carbon can also become graphite with no barrier, which may be too easy, the precursor alone first goes on depositing at 325 °C in rev-vdW-DF2. Only bare C atoms and chains become graphite, so any other fragments can jam the face, and delay that by over 100 K. RhO2 leaves as fast as its vapour pressure in the model allows at 375 to 650 °C in RPBE. That rate is an upper bound, and the pressure can be several powers of ten off, so any etching, onset or end of growth there is unsure. At 150 °C in rev-vdW-DF2; 175 to 200 °C in r²SCAN+rVV10; 175 °C in optB88-vdW the cycles don't settle, but swing, and their mean is given. Such swings need the model's uniform layer, and may not be real. Up to 400 °C the film is etched as RhO2 in only some functionals (400 °C in RPBE), so that may be their error. At 400 °C that gas's vapour pressure is about 1e-16 Pa in rev-vdW-DF2, 1e-21 Pa in r²SCAN+rVV10, 1e-17 Pa in optB88-vdW and 1e-4 Pa in RPBE. In rev-vdW-DF2 at 50 to 100, 150 to 225 and 325 to 650 °C the cycles leave over 1.5 units of adsorbed oxide on each nm². It's crowded by its footprint, a rough rule on which the growth can depend strongly. Near or below the simulated amounts of O*, DFT's layers rebuild the face or react, so their saturation is unsure, and a real face may go on reacting.", "rev-vdW-DF2": 423.0, "r²SCAN+rVV10": 448.0, "optB88-vdW": 448.0, "RPBE": 473.0}, {"member": "O3 and then H2", "note": "Perhaps lower in RPBE. With shared crowding, 498 K. At 275 °C rev-vdW-DF2 favours solid C after Rh(C2H4)2Cp, by 1.01 eV an atom; and RhO2 after O3, by 1.03 eV an atom. The model keeps such atoms on top, for another dose to remove, so a real film may be less pure, or that solid. In the model all sites are alike, and each fragment and top has the best place that was found, so on this face every site can act as the step's edge, and the terraces have no paths of their own. As the precursor lands, a ligand already lets go of much of its hold on the metal, so its binding includes that, and its first barriers aren't those of the whole molecule. Whether a search finds such a form is partly chance, and can make similar precursors' binding differ by over 2 eV. The precursor's carbon has no sink in the model's main runs, so any that stays shuts the face, and limits the growth by assumption. A lack of deposition by the precursor alone, or a window's upper end, is therefore no sign that it's stable. In the other limit, if its carbon can also become graphite with no barrier, which may be too easy, the precursor alone first goes on depositing at 325 °C in rev-vdW-DF2. Only bare C atoms and chains become graphite, so any other fragments can jam the face, and delay that by over 100 K. RhO2 leaves as fast as its vapour pressure in the model allows at 375 to 650 °C in RPBE. That rate is an upper bound, and the pressure can be several powers of ten off, so any etching, onset or end of growth there is unsure. Up to 400 °C the film is etched as RhO2 in only some functionals (400 °C in RPBE), so that may be their error. At 400 °C that gas's vapour pressure is about 1e-16 Pa in rev-vdW-DF2, 1e-21 Pa in r²SCAN+rVV10, 1e-17 Pa in optB88-vdW and 1e-4 Pa in RPBE. Near or below the simulated amounts of O*, DFT's layers rebuild the face or react, so their saturation is unsure, and a real face may go on reacting.", "rev-vdW-DF2": 398.0, "r²SCAN+rVV10": 398.0, "optB88-vdW": 423.0, "RPBE": 323.0}], "agreement": {"margin": 25.0, "all methods but RPBE": {"on_each_member's_sign": {"agree": 9, "disagree": 0}, "on_each_pair's_order": {"agree": 25, "disagree": 0, "too_close_to_tell": 11}}, "all methods": {"on_each_member's_sign": {"agree": 9, "disagree": 0}, "on_each_pair's_order": {"agree": 19, "disagree": 4, "too_close_to_tell": 13}}, "r²SCAN+rVV10 against rev-vdW-DF2": {"on_each_member's_sign": {"agree": 9, "disagree": 0}, "on_each_pair's_order": {"agree": 27, "disagree": 0, "too_close_to_tell": 9}, "mean_difference": 11.1, "mean_absolute_difference_as_percent_of_the_mean_size": 4.3, "mean_absolute_difference_in_changes_between_members_as_percent_of_their_mean_size": 25.3}, "optB88-vdW against rev-vdW-DF2": {"on_each_member's_sign": {"agree": 9, "disagree": 0}, "on_each_pair's_order": {"agree": 26, "disagree": 0, "too_close_to_tell": 10}, "mean_difference": 11.1, "mean_absolute_difference_as_percent_of_the_mean_size": 3.2, "mean_absolute_difference_in_changes_between_members_as_percent_of_their_mean_size": 21.7}, "RPBE against rev-vdW-DF2": {"on_each_member's_sign": {"agree": 9, "disagree": 0}, "on_each_pair's_order": {"agree": 21, "disagree": 4, "too_close_to_tell": 11}, "mean_difference": -58.3, "mean_absolute_difference_as_percent_of_the_mean_size": 14.6, "mean_absolute_difference_in_changes_between_members_as_percent_of_their_mean_size": 88.0}}}, {"quantity": "the width of the film's window of self-limited growth up to 400 °C, in K (25 for each temperature in it)", "methods_and_checks": ["Our own mean-field simulations of thermal ALD on one face of the film, every 25 °C from 50 to 650 °C, with rate constants from plane-wave DFT: rev-vdW-DF2's structures and vibrations, and each functional's single points. Doses are 10 Pa of the precursor for 2 s and 100 Pa of each co-reactant for 10 s. optB88-vdW is close kin to rev-vdW-DF2, and RPBE has no dispersion, which can give a molecule a false barrier to landing. The model has only the film's own surface and buries free carbon only where a quantity says so, so it can miss the decomposition that ends a real window. It assumes that by-products never return, so that an uphill cycle can run, that a dose of Si or B limits itself, and that just one layer of a compound film can react in a cycle, and mixes freely. It also assumes that H and a co-reactant's own species don't crowd the precursor's, though in DFT's layers they do. Many windows rest on that, so a note gives rev-vdW-DF2's value with shared crowding where it differs. Each cycle has its own list of steps, whose choice can change a carbon-bearing precursor's growth hundreds of times, and decide whether there is any. A full layer can jam, since a step's products need their whole size in it, which can give a false lack of growth. Growth can be very sensitive to those sizes: making one residue 7% smaller cut one cycle's a hundredfold, and giving fragments that differ only in H their own sizes, in place of one, moved some onsets by over 200 K, in several functionals alike. Growth counts as the film's where it's near its composition, the precursor doesn't go on depositing with its residues, and no one foreign solid stays favoured, with over one atom a nm² of its foreign elements on the face, through all the doses (in unlimited growth, the precursor's) of the last cycle, or of most of the last ones where they swing. One usually is after some dose, so a real film may be impure. Growth doesn't count as self-limited where a longer dose of the precursor, or of a co-reactant with Al or Zn, was found to raise the deposit steeply, to several layers. All four functionals put every checked deposition from a halide, a carbonyl or RuO4 too far uphill, by about half of its enthalpy's mean size, so a lack of growth, or etching, may be false even where they agree. This model missed our pass mark against published processes (70% of each outcome right, and temperatures within 50 K, better than guessing their median and 75% in order). So did an earlier version, whose cases guided its changes. It ran at its own doses, on flat faces, and is fitted to no case, but wasn't built blind to any. Growth counted, self-limited or not, at any temperature that the paper tried, unless one foreign solid stayed favoured. The figures are rev-vdW-DF2's. Its new cases are too few for a pass. Of 6 processes that grew the metal, it grew it in 3, but all of those are just old cases with one more dose. In 6 that grew an oxide or a nitride, it grew no metal, but nothing else either. For 7 precursors, its temperatures of decomposition were a mean 219 K from the published ones (42% of the absolute temperature; +162 K with its sign), or 120 K (23%; +40 K) if their carbon can become graphite, against 85 K for guessing their median. Many of the published ones are only upper bounds, and one is disputed. On the old cases, which are no test of the changes, it grew the metal in 19 of the 24 that did (RPBE in 4, and rev-vdW-DF2 in 2 if every adsorbate crowds every other), and wrongly in 3 of the 11 that didn't. It was off by 78 K (16%; +58 K) in 18 lowest reported temperatures of growth, against 47 K for guessing, and by 267 K (50%; +255 K) in 8 of decomposition, or 126 K (24%; +37 K) with graphite, against 86 K. Temperatures outside 50 to 650 °C count as those ends, and without graphite 9 of the 15 precursors didn't decompose below 650 °C. Most of the processes that grew the metal burn the ligands of Ru, Rh or Ir, and none confirms the model's growth from a chloride, or of a silicide or an aluminide. The model also missed our pass mark on published processes for Co, Cu, Ni, Pt, W and four nitrides, with no silicide or aluminide among them. They were listed beforehand, but the model was then changed after runs on closely related cycles, and a few weren't calculated. In rev-vdW-DF2 it grew the metal in 13 of 15 that did (7 if every adsorbate crowds every other, and 4 in RPBE), though two of those were only a Cu precursor's own decomposition. The count stayed at 13 until more of nitrogen's steps were added, which made it 14, but that came after these results had been seen, so the gain is no test. It grew the metal in just 2 of 12 more that had been set aside as poorer tests. It grew a conducting nitride in 2 of 10 that did, and only from 450 °C. Of 28 that gave an oxide, another nitride or nothing, it wrongly grew the conductor in 11 (4 with that crowding), and nothing in 14. With O₂ or O₃ as the only co-reactant, all 12 processes of Co, Cu, Ni and W really gave oxides, but it gave the metal in 7. It was off by a mean 122 K (23% of the absolute temperature; +89 K with its sign) in 11 lowest reported temperatures of growth, most of all on the nitrides, against 79 K for guessing their median. In 11 temperatures of decomposition, many only bounds and none on Cu or Ni, it was off by 264 K (51%; +264 K), or 135 K (26%; +84 K) with graphite, against 66 K. Those figures count as 650 °C the 2 that didn't grow below that, and the 7 that didn't decompose (1 with graphite)."], "members": [{"member": "CH3OH", "note": "In the model all sites are alike, and each fragment and top has the best place that was found, so on this face every site can act as the step's edge, and the terraces have no paths of their own. As the precursor lands, a ligand already lets go of much of its hold on the metal, so its binding includes that, and its first barriers aren't those of the whole molecule. Whether a search finds such a form is partly chance, and can make similar precursors' binding differ by over 2 eV. The precursor's carbon has no sink in the model's main runs, so any that stays shuts the face, and limits the growth by assumption. A lack of deposition by the precursor alone, or a window's upper end, is therefore no sign that it's stable. In the other limit, if its carbon can also become graphite with no barrier, which may be too easy, the precursor alone first goes on depositing at 325 °C in rev-vdW-DF2. Only bare C atoms and chains become graphite, so any other fragments can jam the face, and delay that by over 100 K.", "rev-vdW-DF2": 0.0, "r²SCAN+rVV10": 0.0, "optB88-vdW": 0.0, "RPBE": 0.0}, {"member": "H2", "note": "With shared crowding, 0 K. The precursor's own deposition leaves 25 K of rev-vdW-DF2's window if its carbon can also become graphite with no barrier. At 350 °C rev-vdW-DF2 favours solid C after Rh(C2H4)2Cp, by 0.97 eV an atom. The model keeps such atoms on top, for another dose to remove, so a real film may be less pure, or that solid. In the model all sites are alike, and each fragment and top has the best place that was found, so on this face every site can act as the step's edge, and the terraces have no paths of their own. As the precursor lands, a ligand already lets go of much of its hold on the metal, so its binding includes that, and its first barriers aren't those of the whole molecule. Whether a search finds such a form is partly chance, and can make similar precursors' binding differ by over 2 eV. The precursor's carbon has no sink in the model's main runs, so any that stays shuts the face, and limits the growth by assumption. A lack of deposition by the precursor alone, or a window's upper end, is therefore no sign that it's stable. In the other limit, if its carbon can also become graphite with no barrier, which may be too easy, the precursor alone first goes on depositing at 325 °C in rev-vdW-DF2. Only bare C atoms and chains become graphite, so any other fragments can jam the face, and delay that by over 100 K. ", "rev-vdW-DF2": 125.0, "r²SCAN+rVV10": 150.0, "optB88-vdW": 125.0, "RPBE": 300.0}, {"member": "H2O", "note": "With shared crowding, 0 K. The precursor's own deposition leaves 100 K of rev-vdW-DF2's window if its carbon can also become graphite with no barrier. At 325 °C rev-vdW-DF2 favours solid C after Rh(C2H4)2Cp, by 0.85 eV an atom. The model keeps such atoms on top, for another dose to remove, so a real film may be less pure, or that solid. In the model all sites are alike, and each fragment and top has the best place that was found, so on this face every site can act as the step's edge, and the terraces have no paths of their own. As the precursor lands, a ligand already lets go of much of its hold on the metal, so its binding includes that, and its first barriers aren't those of the whole molecule. Whether a search finds such a form is partly chance, and can make similar precursors' binding differ by over 2 eV. The precursor's carbon has no sink in the model's main runs, so any that stays shuts the face, and limits the growth by assumption. A lack of deposition by the precursor alone, or a window's upper end, is therefore no sign that it's stable. In the other limit, if its carbon can also become graphite with no barrier, which may be too easy, the precursor alone first goes on depositing at 325 °C in rev-vdW-DF2. Only bare C atoms and chains become graphite, so any other fragments can jam the face, and delay that by over 100 K.", "rev-vdW-DF2": 200.0, "r²SCAN+rVV10": 175.0, "optB88-vdW": 200.0, "RPBE": 175.0}, {"member": "HCOOH", "note": "With shared crowding, 0 K. The precursor's own deposition leaves 0 K of rev-vdW-DF2's window if its carbon can also become graphite with no barrier. At 375 °C rev-vdW-DF2 favours solid C after Rh(C2H4)2Cp, by 0.99 eV an atom. The model keeps such atoms on top, for another dose to remove, so a real film may be less pure, or that solid. In the model all sites are alike, and each fragment and top has the best place that was found, so on this face every site can act as the step's edge, and the terraces have no paths of their own. As the precursor lands, a ligand already lets go of much of its hold on the metal, so its binding includes that, and its first barriers aren't those of the whole molecule. Whether a search finds such a form is partly chance, and can make similar precursors' binding differ by over 2 eV. The precursor's carbon has no sink in the model's main runs, so any that stays shuts the face, and limits the growth by assumption. A lack of deposition by the precursor alone, or a window's upper end, is therefore no sign that it's stable. In the other limit, if its carbon can also become graphite with no barrier, which may be too easy, the precursor alone first goes on depositing at 325 °C in rev-vdW-DF2. Only bare C atoms and chains become graphite, so any other fragments can jam the face, and delay that by over 100 K.", "rev-vdW-DF2": 75.0, "r²SCAN+rVV10": 50.0, "optB88-vdW": 50.0, "RPBE": 175.0}, {"member": "N2H4", "note": "With shared crowding, 25 K. The precursor's own deposition leaves 0 K of rev-vdW-DF2's window if its carbon can also become graphite with no barrier. At 375 °C rev-vdW-DF2 favours solid C after Rh(C2H4)2Cp, by 0.98 eV an atom. The model keeps such atoms on top, for another dose to remove, so a real film may be less pure, or that solid. In the model all sites are alike, and each fragment and top has the best place that was found, so on this face every site can act as the step's edge, and the terraces have no paths of their own. As the precursor lands, a ligand already lets go of much of its hold on the metal, so its binding includes that, and its first barriers aren't those of the whole molecule. Whether a search finds such a form is partly chance, and can make similar precursors' binding differ by over 2 eV. The precursor's carbon has no sink in the model's main runs, so any that stays shuts the face, and limits the growth by assumption. A lack of deposition by the precursor alone, or a window's upper end, is therefore no sign that it's stable. In the other limit, if its carbon can also become graphite with no barrier, which may be too easy, the precursor alone first goes on depositing at 325 °C in rev-vdW-DF2. Only bare C atoms and chains become graphite, so any other fragments can jam the face, and delay that by over 100 K.", "rev-vdW-DF2": 75.0, "r²SCAN+rVV10": 100.0, "optB88-vdW": 100.0, "RPBE": 175.0}, {"member": "NH3", "note": "With shared crowding, 0 K. The precursor's own deposition leaves 0 K of rev-vdW-DF2's window if its carbon can also become graphite with no barrier. At 375 °C rev-vdW-DF2 favours solid C after Rh(C2H4)2Cp, by 0.98 eV an atom. The model keeps such atoms on top, for another dose to remove, so a real film may be less pure, or that solid. In the model all sites are alike, and each fragment and top has the best place that was found, so on this face every site can act as the step's edge, and the terraces have no paths of their own. As the precursor lands, a ligand already lets go of much of its hold on the metal, so its binding includes that, and its first barriers aren't those of the whole molecule. Whether a search finds such a form is partly chance, and can make similar precursors' binding differ by over 2 eV. The precursor's carbon has no sink in the model's main runs, so any that stays shuts the face, and limits the growth by assumption. A lack of deposition by the precursor alone, or a window's upper end, is therefore no sign that it's stable. In the other limit, if its carbon can also become graphite with no barrier, which may be too easy, the precursor alone first goes on depositing at 325 °C in rev-vdW-DF2. Only bare C atoms and chains become graphite, so any other fragments can jam the face, and delay that by over 100 K. At 325 °C in optB88-vdW the cycles don't settle, but swing, and their mean is given. Such swings need the model's uniform layer, and may not be real.", "rev-vdW-DF2": 75.0, "r²SCAN+rVV10": 25.0, "optB88-vdW": 75.0, "RPBE": 125.0}, {"member": "O2", "note": "With shared crowding, 25 K. The precursor's own deposition leaves 125 K of rev-vdW-DF2's window if its carbon can also become graphite with no barrier. At 300 °C rev-vdW-DF2 favours solid C after Rh(C2H4)2Cp, by 0.97 eV an atom; and RhO2 after O2, by 0.44 eV an atom. The model keeps such atoms on top, for another dose to remove, so a real film may be less pure, or that solid. In the model all sites are alike, and each fragment and top has the best place that was found, so on this face every site can act as the step's edge, and the terraces have no paths of their own. As the precursor lands, a ligand already lets go of much of its hold on the metal, so its binding includes that, and its first barriers aren't those of the whole molecule. Whether a search finds such a form is partly chance, and can make similar precursors' binding differ by over 2 eV. The precursor's carbon has no sink in the model's main runs, so any that stays shuts the face, and limits the growth by assumption. A lack of deposition by the precursor alone, or a window's upper end, is therefore no sign that it's stable. In the other limit, if its carbon can also become graphite with no barrier, which may be too easy, the precursor alone first goes on depositing at 325 °C in rev-vdW-DF2. Only bare C atoms and chains become graphite, so any other fragments can jam the face, and delay that by over 100 K. RhO2 leaves as fast as its vapour pressure in the model allows at 350 to 425 °C in RPBE. That rate is an upper bound, and the pressure can be several powers of ten off, so any etching, onset or end of growth there is unsure. At 200 °C in r²SCAN+rVV10; 175 °C in optB88-vdW the cycles don't settle, but swing, and their mean is given. Such swings need the model's uniform layer, and may not be real. Up to 400 °C the film is etched as RhO2 in only some functionals (400 °C in RPBE), so that may be their error. At 400 °C that gas's vapour pressure is about 1e-16 Pa in rev-vdW-DF2, 1e-21 Pa in r²SCAN+rVV10, 1e-17 Pa in optB88-vdW and 1e-4 Pa in RPBE. In rev-vdW-DF2 at 75 and 325 to 650 °C the cycles leave over 1.5 units of adsorbed oxide on each nm². It's crowded by its footprint, a rough rule on which the growth can depend strongly. Near or below the simulated amounts of O*, DFT's layers rebuild the face or react, so their saturation is unsure, and a real face may go on reacting.", "rev-vdW-DF2": 225.0, "r²SCAN+rVV10": 225.0, "optB88-vdW": 225.0, "RPBE": 225.0}, {"member": "O2 and then H2", "note": "With shared crowding, 225 K. The precursor's own deposition leaves 200 K of rev-vdW-DF2's window if its carbon can also become graphite with no barrier. At 275 °C rev-vdW-DF2 favours solid C after Rh(C2H4)2Cp, by 1.01 eV an atom; and RhO2 after O2, by 0.46 eV an atom. The model keeps such atoms on top, for another dose to remove, so a real film may be less pure, or that solid. In the model all sites are alike, and each fragment and top has the best place that was found, so on this face every site can act as the step's edge, and the terraces have no paths of their own. As the precursor lands, a ligand already lets go of much of its hold on the metal, so its binding includes that, and its first barriers aren't those of the whole molecule. Whether a search finds such a form is partly chance, and can make similar precursors' binding differ by over 2 eV. The precursor's carbon has no sink in the model's main runs, so any that stays shuts the face, and limits the growth by assumption. A lack of deposition by the precursor alone, or a window's upper end, is therefore no sign that it's stable. In the other limit, if its carbon can also become graphite with no barrier, which may be too easy, the precursor alone first goes on depositing at 325 °C in rev-vdW-DF2. Only bare C atoms and chains become graphite, so any other fragments can jam the face, and delay that by over 100 K. RhO2 leaves as fast as its vapour pressure in the model allows at 350 to 425 °C in RPBE. That rate is an upper bound, and the pressure can be several powers of ten off, so any etching, onset or end of growth there is unsure. At 50 and 225 °C in RPBE the cycles don't settle, but swing, and their mean is given. Such swings need the model's uniform layer, and may not be real. Up to 400 °C the film is etched as RhO2 in only some functionals (400 °C in RPBE), so that may be their error. At 400 °C that gas's vapour pressure is about 1e-16 Pa in rev-vdW-DF2, 1e-21 Pa in r²SCAN+rVV10, 1e-17 Pa in optB88-vdW and 1e-4 Pa in RPBE. Near or below the simulated amounts of O*, DFT's layers rebuild the face or react, so their saturation is unsure, and a real face may go on reacting.", "rev-vdW-DF2": 300.0, "r²SCAN+rVV10": 275.0, "optB88-vdW": 250.0, "RPBE": 250.0}, {"member": "O3", "note": "With shared crowding, 25 K. The precursor's own deposition leaves 175 K of rev-vdW-DF2's window if its carbon can also become graphite with no barrier. At 275 °C rev-vdW-DF2 favours solid C after Rh(C2H4)2Cp, by 0.98 eV an atom; and RhO2 after O3, by 1.03 eV an atom. The model keeps such atoms on top, for another dose to remove, so a real film may be less pure, or that solid. In the model all sites are alike, and each fragment and top has the best place that was found, so on this face every site can act as the step's edge, and the terraces have no paths of their own. As the precursor lands, a ligand already lets go of much of its hold on the metal, so its binding includes that, and its first barriers aren't those of the whole molecule. Whether a search finds such a form is partly chance, and can make similar precursors' binding differ by over 2 eV. The precursor's carbon has no sink in the model's main runs, so any that stays shuts the face, and limits the growth by assumption. A lack of deposition by the precursor alone, or a window's upper end, is therefore no sign that it's stable. In the other limit, if its carbon can also become graphite with no barrier, which may be too easy, the precursor alone first goes on depositing at 325 °C in rev-vdW-DF2. Only bare C atoms and chains become graphite, so any other fragments can jam the face, and delay that by over 100 K. RhO2 leaves as fast as its vapour pressure in the model allows at 375 to 650 °C in RPBE. That rate is an upper bound, and the pressure can be several powers of ten off, so any etching, onset or end of growth there is unsure. At 150 °C in rev-vdW-DF2; 175 to 200 °C in r²SCAN+rVV10; 175 °C in optB88-vdW the cycles don't settle, but swing, and their mean is given. Such swings need the model's uniform layer, and may not be real. Up to 400 °C the film is etched as RhO2 in only some functionals (400 °C in RPBE), so that may be their error. At 400 °C that gas's vapour pressure is about 1e-16 Pa in rev-vdW-DF2, 1e-21 Pa in r²SCAN+rVV10, 1e-17 Pa in optB88-vdW and 1e-4 Pa in RPBE. In rev-vdW-DF2 at 50 to 100, 150 to 225 and 325 to 650 °C the cycles leave over 1.5 units of adsorbed oxide on each nm². It's crowded by its footprint, a rough rule on which the growth can depend strongly. Near or below the simulated amounts of O*, DFT's layers rebuild the face or react, so their saturation is unsure, and a real face may go on reacting.", "rev-vdW-DF2": 275.0, "r²SCAN+rVV10": 250.0, "optB88-vdW": 250.0, "RPBE": 200.0}, {"member": "O3 and then H2", "note": "With shared crowding, 200 K. The precursor's own deposition leaves 200 K of rev-vdW-DF2's window if its carbon can also become graphite with no barrier. At 275 °C rev-vdW-DF2 favours solid C after Rh(C2H4)2Cp, by 1.01 eV an atom; and RhO2 after O3, by 1.03 eV an atom. The model keeps such atoms on top, for another dose to remove, so a real film may be less pure, or that solid. In the model all sites are alike, and each fragment and top has the best place that was found, so on this face every site can act as the step's edge, and the terraces have no paths of their own. As the precursor lands, a ligand already lets go of much of its hold on the metal, so its binding includes that, and its first barriers aren't those of the whole molecule. Whether a search finds such a form is partly chance, and can make similar precursors' binding differ by over 2 eV. The precursor's carbon has no sink in the model's main runs, so any that stays shuts the face, and limits the growth by assumption. A lack of deposition by the precursor alone, or a window's upper end, is therefore no sign that it's stable. In the other limit, if its carbon can also become graphite with no barrier, which may be too easy, the precursor alone first goes on depositing at 325 °C in rev-vdW-DF2. Only bare C atoms and chains become graphite, so any other fragments can jam the face, and delay that by over 100 K. RhO2 leaves as fast as its vapour pressure in the model allows at 375 to 650 °C in RPBE. That rate is an upper bound, and the pressure can be several powers of ten off, so any etching, onset or end of growth there is unsure. Up to 400 °C the film is etched as RhO2 in only some functionals (400 °C in RPBE), so that may be their error. At 400 °C that gas's vapour pressure is about 1e-16 Pa in rev-vdW-DF2, 1e-21 Pa in r²SCAN+rVV10, 1e-17 Pa in optB88-vdW and 1e-4 Pa in RPBE. Near or below the simulated amounts of O*, DFT's layers rebuild the face or react, so their saturation is unsure, and a real face may go on reacting.", "rev-vdW-DF2": 300.0, "r²SCAN+rVV10": 300.0, "optB88-vdW": 275.0, "RPBE": 275.0}], "agreement": {"margin": 25.0, "all methods but RPBE": {"on_each_member's_sign": {"agree": 8, "disagree": 0, "too_close_to_tell": 2}, "on_each_pair's_order": {"agree": 33, "disagree": 0, "too_close_to_tell": 12}}, "all methods": {"on_each_member's_sign": {"agree": 8, "disagree": 0, "too_close_to_tell": 2}, "on_each_pair's_order": {"agree": 24, "disagree": 4, "too_close_to_tell": 17}}, "r²SCAN+rVV10 against rev-vdW-DF2": {"on_each_member's_sign": {"agree": 8, "disagree": 0, "too_close_to_tell": 2}, "on_each_pair's_order": {"agree": 35, "disagree": 0, "too_close_to_tell": 10}, "mean_difference": -10.0, "mean_absolute_difference_as_percent_of_the_mean_size": 12.1, "mean_absolute_difference_in_changes_between_members_as_percent_of_their_mean_size": 21.6}, "optB88-vdW against rev-vdW-DF2": {"on_each_member's_sign": {"agree": 9, "disagree": 0, "too_close_to_tell": 1}, "on_each_pair's_order": {"agree": 35, "disagree": 0, "too_close_to_tell": 10}, "mean_difference": -10.0, "mean_absolute_difference_as_percent_of_the_mean_size": 9.1, "mean_absolute_difference_in_changes_between_members_as_percent_of_their_mean_size": 18.1}, "RPBE against rev-vdW-DF2": {"on_each_member's_sign": {"agree": 9, "disagree": 0, "too_close_to_tell": 1}, "on_each_pair's_order": {"agree": 26, "disagree": 4, "too_close_to_tell": 15}, "mean_difference": 25.0, "mean_absolute_difference_as_percent_of_the_mean_size": 36.4, "mean_absolute_difference_in_changes_between_members_as_percent_of_their_mean_size": 71.6}}}]}